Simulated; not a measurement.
{"series": "Co clusters on bare MgO(100)", "what_changes": "the number of atoms", "about": "These values are gathered from the members' own records, and the series may have further members that aren't given here. A pair of members is compared in the methods that have both. The methods disagree on it if two put it in opposite orders, each by more than any stated margin, and it's otherwise too close to tell if one is within that margin. Signs are counted likewise. A percentage is null where the mean size is within the margin. Agreement between methods doesn't show that they're right.", "quantities": [{"quantity": "heaped less flat, for the whole cluster (positive if flat is lower), in eV", "methods_and_checks": ["Slab DFT in our DFT code, on the lowest flat and heaped clusters that a search with learned potentials and DFT found. Each semilocal method relaxed those, and any hybrid's or VASP's values are single points. A positive binding is a gain. One that breaks or much stretches a bond of the slab counts as reacted, and is used only where no other was found, or where most clusters react. A cluster is heaped if an atom sits on top of others, or stands over 1.2 Å above one and clearly further from the slab, so an upright one counts. Any other is called flat, and can be tilted, puckered or even three-dimensional. Either may be a saddle. This method missed our own marks against measurements. In r²SCAN+rVV10, dimers' binding on metals had a median error of 47% (0.09 eV; always guessing the measured median gives 34%), too strong in 6 of 14, with the right sign in 10 of 11 changes over 0.1 eV. Lone atoms' binding, nearly all on metals, had a median error of 26% (0.53 eV; always guessing the measured median gives 15%), too strong in 21 of 26, with the right sign in 48 of 62 changes over 0.1 eV. Whether the flat cluster of six is the lower gave the observed wetting in 50 of 59 pairs, and wrongly said 'wets' in 9 and 'does not wet' in 0, while guessing that metals alone are wetted gets 50. No nitride, silica or passivated face was among these. The search can miss a form's lowest cluster, and the slab, its mesh or a sheet's cell can be too small. A search of twice the effort from another seed, on 25 random pairs whose surface mostly stays intact, ended over 0.1 eV lower for 8 of 129 structures and as much higher for 1 (by at most 1.2 eV, or 11% of that one's binding against free atoms). It found 6 forms that the first hadn't, and missed 3. With a denser mesh (and a metal one layer thicker) or a wider sheet, the binding per atom of 12 clusters of four against free atoms moved by at most 0.09 eV (2%). Heaped less flat moved by at most 0.11 eV (10% of its mean size), but for one case whose new search missed the lowest heap, by 2.0 eV."], "members": [{"member": "2 atoms", "r²SCAN+rVV10": 0.26, "PBEsol": 0.43, "rev-vdW-DF2": 0.25, "HSE06+D3(BJ)": 0.07}, {"member": "3 atoms", "note": "Its flat form's atoms differ in height by 1.1 Å, so that form isn't a level layer.", "r²SCAN+rVV10": -0.22}, {"member": "4 atoms", "note": "Its flat form's atoms differ in height by 1.1 Å, so that form isn't a level layer. Its own record lists doubts.", "r²SCAN+rVV10": -0.42, "PBEsol": -0.55, "rev-vdW-DF2": -0.57, "HSE06+D3(BJ)": -0.21}, {"member": "5 atoms", "note": "Its flat form's atoms differ in height by 1.0 Å, so that form isn't a level layer. Its own record lists doubts.", "r²SCAN+rVV10": -1.26, "PBEsol": -1.08}, {"member": "6 atoms", "note": "Its flat form's atoms differ in height by 1.1 Å, so that form isn't a level layer.", "r²SCAN+rVV10": -1.25, "rev-vdW-DF2": -1.26, "HSE06+D3(BJ)": -1.04}], "agreement": {"margin": 0.05, "all methods": {"on_each_member's_sign": {"agree": 4, "disagree": 0}, "on_each_pair's_order": {"agree": 5, "disagree": 0}}, "PBEsol against r²SCAN+rVV10": {"on_each_member's_sign": {"agree": 3, "disagree": 0}, "on_each_pair's_order": {"agree": 3, "disagree": 0}, "mean_difference": 0.0733, "mean_absolute_difference_as_percent_of_the_mean_size": 24.7, "mean_absolute_difference_in_changes_between_members_as_percent_of_their_mean_size": 20.4}, "rev-vdW-DF2 against r²SCAN+rVV10": {"on_each_member's_sign": {"agree": 3, "disagree": 0}, "on_each_pair's_order": {"agree": 3, "disagree": 0}, "mean_difference": -0.0567, "mean_absolute_difference_as_percent_of_the_mean_size": 8.8, "mean_absolute_difference_in_changes_between_members_as_percent_of_their_mean_size": 9.3}, "HSE06+D3(BJ) against r²SCAN+rVV10": {"on_each_member's_sign": {"agree": 3, "disagree": 0}, "on_each_pair's_order": {"agree": 3, "disagree": 0}, "mean_difference": 0.0767, "mean_absolute_difference_as_percent_of_the_mean_size": 31.6, "mean_absolute_difference_in_changes_between_members_as_percent_of_their_mean_size": 26.5}}}, {"quantity": "binding of the last atom, against a lone adatom, in eV", "methods_and_checks": ["Slab DFT in our DFT code, on the lowest flat and heaped clusters that a search with learned potentials and DFT found. Each semilocal method relaxed those, and any hybrid's or VASP's values are single points. A positive binding is a gain. One that breaks or much stretches a bond of the slab counts as reacted, and is used only where no other was found, or where most clusters react. A cluster is heaped if an atom sits on top of others, or stands over 1.2 Å above one and clearly further from the slab, so an upright one counts. Any other is called flat, and can be tilted, puckered or even three-dimensional. Either may be a saddle. This method missed our own marks against measurements. In r²SCAN+rVV10, dimers' binding on metals had a median error of 47% (0.09 eV; always guessing the measured median gives 34%), too strong in 6 of 14, with the right sign in 10 of 11 changes over 0.1 eV. Lone atoms' binding, nearly all on metals, had a median error of 26% (0.53 eV; always guessing the measured median gives 15%), too strong in 21 of 26, with the right sign in 48 of 62 changes over 0.1 eV. Whether the flat cluster of six is the lower gave the observed wetting in 50 of 59 pairs, and wrongly said 'wets' in 9 and 'does not wet' in 0, while guessing that metals alone are wetted gets 50. No nitride, silica or passivated face was among these. The search can miss a form's lowest cluster, and the slab, its mesh or a sheet's cell can be too small. A search of twice the effort from another seed, on 25 random pairs whose surface mostly stays intact, ended over 0.1 eV lower for 8 of 129 structures and as much higher for 1 (by at most 1.2 eV, or 11% of that one's binding against free atoms). It found 6 forms that the first hadn't, and missed 3. With a denser mesh (and a metal one layer thicker) or a wider sheet, the binding per atom of 12 clusters of four against free atoms moved by at most 0.09 eV (2%). Heaped less flat moved by at most 0.11 eV (10% of its mean size), but for one case whose new search missed the lowest heap, by 2.0 eV."], "members": [{"member": "2 atoms", "r²SCAN+rVV10": 0.91, "PBEsol": 2.24, "rev-vdW-DF2": 1.88, "HSE06+D3(BJ)": 0.51}, {"member": "3 atoms", "note": "Its flat form's atoms differ in height by 1.1 Å, so that form isn't a level layer.", "r²SCAN+rVV10": 1.37, "PBEsol": 2.36, "rev-vdW-DF2": 2.11}, {"member": "4 atoms", "note": "Its flat form's atoms differ in height by 1.1 Å, so that form isn't a level layer. Its own record lists doubts.", "r²SCAN+rVV10": 1.87, "PBEsol": 2.64, "rev-vdW-DF2": 2.31}, {"member": "5 atoms", "note": "Its flat form's atoms differ in height by 1.0 Å, so that form isn't a level layer. Its own record lists doubts.", "r²SCAN+rVV10": 2.0, "PBEsol": 2.27, "rev-vdW-DF2": 1.88}, {"member": "6 atoms", "note": "Its flat form's atoms differ in height by 1.1 Å, so that form isn't a level layer.", "r²SCAN+rVV10": 1.77, "PBEsol": 3.37, "rev-vdW-DF2": 3.06}], "agreement": {"margin": 0.05, "all methods": {"on_each_member's_sign": {"agree": 5, "disagree": 0}, "on_each_pair's_order": {"agree": 5, "disagree": 4, "too_close_to_tell": 1}}, "PBEsol against r²SCAN+rVV10": {"on_each_member's_sign": {"agree": 5, "disagree": 0}, "on_each_pair's_order": {"agree": 5, "disagree": 4, "too_close_to_tell": 1}, "mean_difference": 0.992, "mean_absolute_difference_as_percent_of_the_mean_size": 62.6, "mean_absolute_difference_in_changes_between_members_as_percent_of_their_mean_size": 120.1}, "rev-vdW-DF2 against r²SCAN+rVV10": {"on_each_member's_sign": {"agree": 5, "disagree": 0}, "on_each_pair's_order": {"agree": 5, "disagree": 4, "too_close_to_tell": 1}, "mean_difference": 0.664, "mean_absolute_difference_as_percent_of_the_mean_size": 44.9, "mean_absolute_difference_in_changes_between_members_as_percent_of_their_mean_size": 125.0}}}, {"quantity": "energy per atom over the bulk metal, in eV", "methods_and_checks": ["Slab DFT in our DFT code, on the lowest flat and heaped clusters that a search with learned potentials and DFT found. Each semilocal method relaxed those, and any hybrid's or VASP's values are single points. A positive binding is a gain. One that breaks or much stretches a bond of the slab counts as reacted, and is used only where no other was found, or where most clusters react. A cluster is heaped if an atom sits on top of others, or stands over 1.2 Å above one and clearly further from the slab, so an upright one counts. Any other is called flat, and can be tilted, puckered or even three-dimensional. Either may be a saddle. This method missed our own marks against measurements. In r²SCAN+rVV10, dimers' binding on metals had a median error of 47% (0.09 eV; always guessing the measured median gives 34%), too strong in 6 of 14, with the right sign in 10 of 11 changes over 0.1 eV. Lone atoms' binding, nearly all on metals, had a median error of 26% (0.53 eV; always guessing the measured median gives 15%), too strong in 21 of 26, with the right sign in 48 of 62 changes over 0.1 eV. Whether the flat cluster of six is the lower gave the observed wetting in 50 of 59 pairs, and wrongly said 'wets' in 9 and 'does not wet' in 0, while guessing that metals alone are wetted gets 50. No nitride, silica or passivated face was among these. The search can miss a form's lowest cluster, and the slab, its mesh or a sheet's cell can be too small. A search of twice the effort from another seed, on 25 random pairs whose surface mostly stays intact, ended over 0.1 eV lower for 8 of 129 structures and as much higher for 1 (by at most 1.2 eV, or 11% of that one's binding against free atoms). It found 6 forms that the first hadn't, and missed 3. With a denser mesh (and a metal one layer thicker) or a wider sheet, the binding per atom of 12 clusters of four against free atoms moved by at most 0.09 eV (2%). Heaped less flat moved by at most 0.11 eV (10% of its mean size), but for one case whose new search missed the lowest heap, by 2.0 eV."], "members": [{"member": "2 atoms", "r²SCAN+rVV10": 2.84, "PBEsol": 3.15, "rev-vdW-DF2": 2.92}, {"member": "3 atoms", "note": "Its flat form's atoms differ in height by 1.1 Å, so that form isn't a level layer.", "r²SCAN+rVV10": 2.53, "PBEsol": 2.73, "rev-vdW-DF2": 2.52}, {"member": "4 atoms", "note": "Its flat form's atoms differ in height by 1.1 Å, so that form isn't a level layer. Its own record lists doubts.", "r²SCAN+rVV10": 2.26, "PBEsol": 2.46, "rev-vdW-DF2": 2.28}, {"member": "5 atoms", "note": "Its flat form's atoms differ in height by 1.0 Å, so that form isn't a level layer. Its own record lists doubts.", "r²SCAN+rVV10": 2.06, "PBEsol": 2.36, "rev-vdW-DF2": 2.22}, {"member": "6 atoms", "note": "Its flat form's atoms differ in height by 1.1 Å, so that form isn't a level layer.", "r²SCAN+rVV10": 1.97, "PBEsol": 2.12, "rev-vdW-DF2": 1.98}], "agreement": {"margin": 0.04, "all methods": {"on_each_member's_sign": {"agree": 5, "disagree": 0}, "on_each_pair's_order": {"agree": 10, "disagree": 0}}, "PBEsol against r²SCAN+rVV10": {"on_each_member's_sign": {"agree": 5, "disagree": 0}, "on_each_pair's_order": {"agree": 10, "disagree": 0}, "mean_difference": 0.232, "mean_absolute_difference_as_percent_of_the_mean_size": 9.9, "mean_absolute_difference_in_changes_between_members_as_percent_of_their_mean_size": 19.0}, "rev-vdW-DF2 against r²SCAN+rVV10": {"on_each_member's_sign": {"agree": 5, "disagree": 0}, "on_each_pair's_order": {"agree": 10, "disagree": 0}, "mean_difference": 0.052, "mean_absolute_difference_as_percent_of_the_mean_size": 2.4, "mean_absolute_difference_in_changes_between_members_as_percent_of_their_mean_size": 18.6}}}]}